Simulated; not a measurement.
{"series": "Ordered monolayers: R = ethyl; bare rutile TiO₂(110); 3.49 molecules per nm²", "what_changes": "the head", "about": "These values are gathered from the members' own records, and the series may have further members that aren't given here. A pair of members is compared in the methods that have both. The methods disagree on it if two put it in opposite orders, each by more than any stated margin, and it's otherwise too close to tell if one is within that margin. Signs are counted likewise. A percentage is null where the mean size is within the margin. Agreement between methods doesn't show that they're right.", "quantities": [{"quantity": "the energy of the equation, per molecule, in eV", "methods_and_checks": ["Plane-wave PAW DFT in VASP 6.6.1, at 0 K with no vibrations. rev-vdW-DF2 relaxed the structures, and r²SCAN+rVV10, optB88-vdW and BEEF-vdW are single points on those. These calculations missed our marks against measured monolayers, as their changes of work function are off by 69 to 87%, mostly too negative, and their energies are unchecked. A second, harder search of 55 random layers found a packing over 0.1 eV lower for 3 of them, by up to 0.3 eV (16%). It moved their changes of work function, which depend strongly on the packing, by about 0.14 eV (12%) on average, and by up to 1.6 eV."], "members": [{"member": "R–COOH → RCOO* + H*", "note": "Protons moved as it relaxed. In each cell the molecules have given 1 to the face, where by the equation they give 2. The values are of the relaxed structure.", "rev-vdW-DF2": -1.73, "r²SCAN+rVV10": -1.93, "optB88-vdW": -1.9, "BEEF-vdW": -1.27}, {"member": "R–PO(OH)₂ → RPO₃H* + H*", "note": "Protons moved as it relaxed. In each cell the molecules have given 1 to the face, where by the equation they give 2. The values are of the relaxed structure.", "rev-vdW-DF2": -2.44, "r²SCAN+rVV10": -2.71, "optB88-vdW": -2.66, "BEEF-vdW": -1.78}, {"member": "R–SH → RS* + H*", "note": "Protons moved as it relaxed. In each cell the molecules have given 1 to the face, where by the equation they give 2. The values are of the relaxed structure.", "rev-vdW-DF2": -1.02, "r²SCAN+rVV10": -1.14, "optB88-vdW": -1.15, "BEEF-vdW": -0.61}], "agreement": {"margin": 0.1, "all methods": {"on_each_member's_sign": {"agree": 3, "disagree": 0}, "on_each_pair's_order": {"agree": 3, "disagree": 0}}, "r²SCAN+rVV10 against rev-vdW-DF2": {"on_each_member's_sign": {"agree": 3, "disagree": 0}, "on_each_pair's_order": {"agree": 3, "disagree": 0}, "mean_difference": -0.197, "mean_absolute_difference_as_percent_of_the_mean_size": 11.4, "mean_absolute_difference_in_changes_between_members_as_percent_of_their_mean_size": 10.6}, "optB88-vdW against rev-vdW-DF2": {"on_each_member's_sign": {"agree": 3, "disagree": 0}, "on_each_pair's_order": {"agree": 3, "disagree": 0}, "mean_difference": -0.173, "mean_absolute_difference_as_percent_of_the_mean_size": 10.0, "mean_absolute_difference_in_changes_between_members_as_percent_of_their_mean_size": 6.3}, "BEEF-vdW against rev-vdW-DF2": {"on_each_member's_sign": {"agree": 3, "disagree": 0}, "on_each_pair's_order": {"agree": 3, "disagree": 0}, "mean_difference": 0.51, "mean_absolute_difference_as_percent_of_the_mean_size": 29.5, "mean_absolute_difference_in_changes_between_members_as_percent_of_their_mean_size": 17.6}}}, {"quantity": "the change of work function, in eV", "methods_and_checks": ["Plane-wave PAW DFT in VASP 6.6.1, at 0 K with no vibrations. rev-vdW-DF2 relaxed the structures, and r²SCAN+rVV10, optB88-vdW and BEEF-vdW are single points on those. These calculations missed our marks against measured monolayers, as their changes of work function are off by 69 to 87%, mostly too negative, and their energies are unchecked. A second, harder search of 55 random layers found a packing over 0.1 eV lower for 3 of them, by up to 0.3 eV (16%). It moved their changes of work function, which depend strongly on the packing, by about 0.14 eV (12%) on average, and by up to 1.6 eV."], "members": [{"member": "R–COOH → RCOO* + H*", "note": "Protons moved as it relaxed. In each cell the molecules have given 1 to the face, where by the equation they give 2. The values are of the relaxed structure.", "rev-vdW-DF2": -1.89, "r²SCAN+rVV10": -1.94, "optB88-vdW": -1.89, "BEEF-vdW": -1.81}, {"member": "R–PO(OH)₂ → RPO₃H* + H*", "note": "Protons moved as it relaxed. In each cell the molecules have given 1 to the face, where by the equation they give 2. The values are of the relaxed structure.", "rev-vdW-DF2": -1.64, "r²SCAN+rVV10": -1.65, "optB88-vdW": -1.63, "BEEF-vdW": -1.58}, {"member": "R–SH → RS* + H*", "note": "Protons moved as it relaxed. In each cell the molecules have given 1 to the face, where by the equation they give 2. The values are of the relaxed structure.", "rev-vdW-DF2": -1.29, "r²SCAN+rVV10": -1.28, "optB88-vdW": -1.29, "BEEF-vdW": -1.23}], "agreement": {"margin": 0.3, "all methods": {"on_each_member's_sign": {"agree": 3, "disagree": 0}, "on_each_pair's_order": {"agree": 2, "disagree": 0, "too_close_to_tell": 1}}, "r²SCAN+rVV10 against rev-vdW-DF2": {"on_each_member's_sign": {"agree": 3, "disagree": 0}, "on_each_pair's_order": {"agree": 2, "disagree": 0, "too_close_to_tell": 1}, "mean_difference": -0.0167, "mean_absolute_difference_as_percent_of_the_mean_size": 1.5, "mean_absolute_difference_in_changes_between_members_as_percent_of_their_mean_size": 10.0}, "optB88-vdW against rev-vdW-DF2": {"on_each_member's_sign": {"agree": 3, "disagree": 0}, "on_each_pair's_order": {"agree": 2, "disagree": 0, "too_close_to_tell": 1}, "mean_difference": 0.00333, "mean_absolute_difference_as_percent_of_the_mean_size": 0.2, "mean_absolute_difference_in_changes_between_members_as_percent_of_their_mean_size": 1.7}, "BEEF-vdW against rev-vdW-DF2": {"on_each_member's_sign": {"agree": 3, "disagree": 0}, "on_each_pair's_order": {"agree": 2, "disagree": 0, "too_close_to_tell": 1}, "mean_difference": 0.0667, "mean_absolute_difference_as_percent_of_the_mean_size": 4.1, "mean_absolute_difference_in_changes_between_members_as_percent_of_their_mean_size": 3.3}}}]}